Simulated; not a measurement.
{"formula": "LaGaN", "space_group": "R-3m", "property": "plasma frequency and Fermi velocity", "method": {"name": "r²SCAN", "program": "The DFT code and BoltzTraP2 26.3.1", "known_error": "In our tests on 28 metals, its plasma frequencies missed the measured ones by 13% in the median and were mostly too high, most of all in the magnets Fe and FeSn, at 1.7 and 2.6 times the measured."}, "notes": ["BoltzTraP2 interpolated the bands from 3818 irreducible k-points. The sums over the Fermi surface are at 300 K, without spin–orbit coupling. The plasma frequency is Drude's, unscreened. All electrons are taken to have one mean free path λ, which isn't calculated. Correlations that make electrons heavier are left out."], "caution": "Some of these results are doubtful; see the notes after them.", "structure": {"cell": {"a": 4.38, "c": 20.887}, "sites": [["La", "6c", 0, 0, 0.1036], ["Ga", "6c", 0, 0, 0.3183], ["N", "6c", 0, 0, 0.2198]], "relaxed_in": "r²SCAN", "starting_structure": "a guess, made by putting other elements into another crystal's structure, and relaxing or resizing it with learned potentials"}, "values": {"plasma_frequency_eV": 0.97, "rms_fermi_velocity_1e5_m_per_s": 4.61, "resistivity_times_mean_free_path_1e-16_ohm_m2": 261, "lowest_plasma_frequency_eV": 0.59, "highest_plasma_frequency_eV": 1.12, "resistivity_times_mean_free_path_along_best_axis_1e-16_ohm_m2": 209, "resistivity_times_mean_free_path_along_worst_axis_1e-16_ohm_m2": 520}, "ground_state": {"method": "r²SCAN", "program": "dft", "energy_above_hull_meV_per_atom": 0, "magnetic_order": "none"}, "notes_on_the_results": {"notes": ["The plasma frequency is 1.12 eV in the ab plane and 0.59 along c, with a root mean square of 0.97. On their own k-mesh, these sums have 0.033 states per eV and atom at the Fermi level.", "The resistivity times λ is 209 × 10⁻¹⁶ Ω m² in the ab plane and 520 along c, with a harmonic mean of 261.", "In this method it has few carriers, whose number rests on a slight overlap of the bands, so these figures are only rough.", "The remaining notes are on the crystal's structure and ground state.", "The ground state's bands, in r²SCAN, touch or overlap only slightly, and that functional can close a real gap."]}, "run_times": {"this_property": ["r²SCAN single point with band energies, 2 runs (6 atoms, 392 k-points): 10 s (bands at 88 k-points) and 18 s (bands at 213 k-points) on 4 vCPUs (AMD EPYC).", "r²SCAN single point with band energies, 8 runs (6 atoms, 392 k-points): from 7 s (bands at 320 k-points) to 27 s (bands at 1,909 k-points) on 16 vCPUs, summing to 1.8 min.", "BoltzTraP2, band interpolation and Boltzmann transport, 4 runs (6 atoms, 3 bands): from 3 s (88 irreducible k-points) to 11 s (1,248 irreducible k-points) on 4 vCPUs (AMD EPYC), summing to 22 s.", "BoltzTraP2, band interpolation and Boltzmann transport (6 atoms, 3 bands, 3,818 irreducible k-points): 69 s on 32 vCPUs (AMD EPYC).", "Together these used 69 vCPU-minutes."]}}